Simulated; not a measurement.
{"material": "R-3m KPrO₂(10-14) on I-43d Sc₄C₃(100)", "family": "junctions of semiconductors and insulators", "design": {"substrate": "Sc4C3", "film": "KPrO2", "fit": 1}, "method": "One abrupt interface between two stoichiometric slabs in vacuum, at 0 K, with the film strained to the substrate. Indices are on the axes of each space group's standard setting. Each crystal was relaxed beforehand in r²SCAN+rVV10 in VASP. The learned potential PET-MAD ranked its faces and endings, and with D3 chose the arrangement, and but for magnetic metals and some other magnets set the film's thinning and inner displacements and each slab's far face, which DFT holds as they are. r²SCAN+rVV10 in our DFT code (PAW, 480 eV, dipole correction) relaxed up to 6 Å on each side of the interface, and the same atoms of each slab alone, for up to three pairs of endings. The values are those of the pair with the highest work of separation less the cost of its two cuts, which is the potential's less what the bare slabs gain in DFT. Band edges are those of the unstrained bulk crystals in HSE06, plus any spin–orbit shift from r²SCAN in VASP, lined up by the atoms' potentials in each slab's middle, and followed to the interface along any field there.", "check_against_measurements": {"summary": "The valence offsets were compared with published measurements on 103 pairs, whatever face was measured, and the conduction offsets on 40, many of them derived from measured gaps. They were 0.91 and 0.93 eV off (root mean square). Half of the valence offsets were within 0.38 eV, but 19 missed by over 1 eV, and the worst by 3.9 eV. Sorted afterwards, those with a face that is said to be made neutral by a partly filled plane, or with a warning of a field, did no better than predicting no change, and those with a gap of over 6 eV were about 1.2 eV off. The work and the dipole are unchecked. About a fifth of the library was added after this comparison: most of its magnets, ordered alloys and semimetals, every crystal of over 24 atoms, and those with Pr, Nd or a noble gas.", "properties": {"valence offset": {"bar": "missed, with a mean error in a change of 0.92 eV, against a bar of 0.35 and 1.76 for predicting no change", "least_change_taken_as_resolved": "0.95 eV"}, "conduction offset": {"bar": "missed, with a mean error in a change of 0.70 eV, against a bar of 0.35 and 1.42 for predicting no change", "least_change_taken_as_resolved": "0.95 eV"}}}, "warnings": ["The 4f electrons of Pr are held in the core, as for a trivalent atom, by pslibrary's PAW files with an added f projector that was set by agreement with VASP.", "In real KPrO₂, 4f levels can lie inside this gap, which may then be narrower by over 1 eV, with a higher valence edge, and neither code has them.", "Nothing tests how far the two crystals would react in time, or whether this interface could be grown. Other faces, endings or oxygen contents can give very different values."], "caution": "Some of these results are doubtful; see the notes after them.", "substrate": {"formula": "Sc4C3", "space_group": "I-43d", "lattice_lengths_A": [7.194, 7.194, 7.194], "face": "(100)", "cells_in_the_ending": 1, "outer_planes_before_relaxing": "C, Sc₂ at 0.4 Å, C at 0.9 Å, Sc₂ at 1.4 Å (the cut goes through a plane of C₂, and leaves it partly filled, with C)", "on_the_relaxed_bare_face": "each element's outermost atom lies at a depth of 0.0 Å for Sc and 0.9 Å for C", "hse06_gap_eV": 0.97, "r2scan_rvv10_gap_without_spin_orbit_coupling_eV": 0.53, "spin_orbit_coupling_included": false, "bare_ionisation_energy_eV": 3.13, "bare_electron_affinity_eV": 2.16}, "film": {"formula": "KPrO2", "space_group": "R-3m", "lattice_lengths_A": [3.647, 3.647, 18.618], "face": "(10-14)", "cells_in_the_ending": 1, "outer_planes_before_relaxing": "KPrO, O at 0.4 Å, KPrO at 2.7 Å, O at 3.0 Å", "on_the_relaxed_bare_face": "each element's outermost atom lies at a depth of 0.0 Å for K, 0.2 Å for O and 0.3 Å for Pr", "note": "The lattice lengths are the unstrained crystal's, and the bare levels the strained film's.", "hse06_gap_eV": 5.02, "r2scan_rvv10_gap_without_spin_orbit_coupling_eV": 4.01, "spin_orbit_coupling_included": true, "bare_ionisation_energy_eV": 4.65, "bare_electron_affinity_eV": -0.38}, "fit": "2 cells of KPrO₂(10-14) on 1 of Sc₄C₃(100), with [20-2-1] along [001], in 51.8 Å² and 147 atoms; the film is strained by −1.4% and −4.1% in the plane and +2.5% along its normal", "values": {"valence_offset_eV": -4.13, "conduction_offset_eV": -0.07, "work_of_separation_J_per_m2": 1.06, "shortest_distance_across_A": 2.1, "interface_dipole_eV": -2.61, "alignment": "between types I and II, as the two conduction edges are nearly level"}, "standard_errors": {"valence_offset_eV": 0.11, "conduction_offset_eV": 0.11, "interface_dipole_eV": 0.11}, "definitions": {"valence_offset_eV": "The film's valence edge less the substrate's.", "conduction_offset_eV": "The film's conduction edge less the substrate's.", "work_of_separation_J_per_m2": "The energy to part the interface into two relaxed slabs, with the film still strained.", "shortest_distance_across_A": "The shortest distance between an atom of the substrate and one of the film.", "interface_dipole_eV": "How far joining raises the film's levels against the substrate's, from where a common vacuum level puts them.", "standard_errors": "Rough allowances for tied endings, a field in a slab, charge in r²SCAN's bands or a semimetal's gap on the k-mesh. They aren't statistical, and leave out the method's own error."}, "search": ["the learned potential PET-MAD, with D3's dispersion, relaxed 64 placings, and has a work of separation of 1.25 J/m² for this one", "Sc₄C₃ ends, before relaxing and in one cell of its face, in C, Sc₂ at 0.4 Å, C at 0.9 Å, Sc₂ at 1.4 Å (the cut goes through a plane of C₂, and leaves it partly filled, with C)", "KPrO₂ ends, before relaxing and in one cell of its face, in KPrO, O at 0.4 Å, KPrO at 2.7 Å, O at 3.0 Å", "the potential has no spin, and was given La in place of Pr"], "other_endings": [], "bonding": "shortest distance across 2.10 Å (O–Sc, the film's atom first); contacts within 1.17 times their covalent radii and 0.7 Å of both atoms' shortest: O–Sc 3.9 per nm² at 2.10–2.13 Å, Pr–C 1.9 per nm² at 3.01 Å, Pr–Sc 3.9 per nm² at 3.66 Å, K–Sc 5.8 per nm² at 3.81–4.14 Å", "structure": {"cell_A": [[7.194, 0.0, 0.0], [0.0, 7.194, 0.0], [0.0, 0.0, 56.0]], "symbols": "C Sc Sc C Sc Sc C C Sc Sc C Sc Sc C C Sc Sc C Sc Sc C C Sc Sc C Sc Sc C C Sc Sc C Sc Sc C C Sc Sc C Sc Sc C C Sc Sc C Sc Sc C C Sc Sc C Sc Sc C C Sc Sc C Sc Sc C C Sc Sc C Sc Sc C C Sc Sc C Sc Sc C C Sc Sc C Sc Sc C C Sc Sc C Sc Sc C O K Pr O O K Pr O O K Pr O O K Pr O O K Pr O O K Pr O O K Pr O O K Pr O O K Pr O O K Pr O O K Pr O O K Pr O O K Pr O O K Pr O", "substrate_atoms": 91, "positions_from_the_learned_potential_A": [[6.37, 4.83, 7.73], [4.6, 5.8, 7.18], [6.26, 2.55, 7.65], [5.19, 0.57, 8.06], [3.02, 0.51, 8.68], [0.07, 6.89, 8.33], [2.95, 5.46, 8.85], [0.98, 1.9, 8.69], [3.4, 3.33, 9.29], [0.57, 4.15, 9.32], [5.49, 3.53, 10.06], [5.12, 5.69, 10.2], [5.67, 1.4, 10.36], [3.5, 1.03, 10.74], [0.06, 6.43, 10.56], [1.33, 1.52, 10.97], [2.22, 5.86, 11.05], [1.81, 3.69, 11.45], [6.8, 3.94, 12.1], [3.95, 3.26, 12.12], [6.37, 1.78, 12.51], [4.54, 5.43, 12.43], [6.83, 6.83, 12.82], [3.96, 0.36, 12.82], [1.8, 0.0, 13.36], [1.44, 2.16, 13.89], [2.16, 5.03, 13.89], [0.0, 4.5, 14.25], [3.6, 2.7, 14.25], [5.03, 5.03, 14.62], [5.76, 2.16, 14.62], [5.4, 0.0, 15.15], [3.24, 0.36, 15.69], [0.36, 6.83, 15.69], [2.7, 5.4, 16.05], [0.9, 1.8, 16.05], [3.24, 3.24, 16.41], [0.36, 3.96, 16.41], [5.4, 3.6, 16.95], [5.03, 5.76, 17.49], [5.76, 1.44, 17.49], [3.6, 0.9, 17.85], [0.0, 6.29, 17.85], [1.44, 1.44, 18.21], [2.16, 5.76, 18.21], [1.8, 3.6, 18.75], [6.83, 3.96, 19.29], [3.96, 3.24, 19.29], [6.29, 1.8, 19.65], [4.5, 5.4, 19.65], [6.83, 6.83, 20.01], [3.96, 0.36, 20.01], [1.8, 0.0, 20.55], [1.44, 2.16, 21.09], [2.16, 5.03, 21.09], [0.0, 4.5, 21.45], [3.6, 2.7, 21.45], [5.03, 5.03, 21.81], [5.76, 2.16, 21.81], [5.4, 0.0, 22.35], [3.24, 0.36, 22.89], [0.36, 6.83, 22.89], [2.7, 5.4, 23.25], [0.9, 1.8, 23.25], [3.24, 3.24, 23.61], [0.36, 3.96, 23.61], [5.4, 3.6, 24.15], [5.03, 5.76, 24.68], [5.76, 1.44, 24.68], [3.6, 0.93, 25.03], [7.19, 6.32, 25.09], [1.46, 1.42, 25.39], [2.16, 5.73, 25.39], [1.74, 3.59, 26.13], [6.75, 3.99, 26.46], [3.92, 3.19, 26.49], [6.15, 1.82, 26.89], [4.36, 5.36, 26.78], [6.85, 6.93, 27.25], [4.03, 0.33, 27.15], [1.88, 0.25, 27.67], [1.4, 2.41, 28.13], [2.03, 5.23, 28.26], [7.1, 4.34, 28.77], [3.59, 2.93, 28.91], [4.84, 4.9, 28.82], [5.8, 2.06, 29.02], [5.03, 7.1, 29.45], [3.13, 0.98, 29.98], [7.01, 6.13, 30.14], [1.19, 0.17, 28.97], [0.22, 1.69, 48.65], [5.37, 3.48, 48.82], [1.69, 3.48, 48.56], [3.34, 1.69, 48.34], [1.92, 3.48, 46.2], [7.09, 1.68, 45.9], [3.53, 1.69, 45.94], [5.08, 3.49, 45.63], [3.63, 1.68, 43.43], [1.62, 3.49, 43.19], [5.22, 3.49, 43.19], [6.8, 1.7, 42.95], [5.33, 3.48, 40.75], [3.32, 1.69, 40.51], [6.92, 1.69, 40.51], [1.3, 3.5, 40.27], [7.03, 1.68, 38.07], [5.02, 3.49, 37.83], [1.43, 3.49, 37.83], [3.01, 1.7, 37.59], [1.63, 3.46, 35.37], [6.78, 1.76, 35.09], [3.19, 1.7, 35.22], [4.72, 3.43, 34.64], [3.3, 1.56, 31.97], [1.32, 0.0, 32.68], [5.0, 7.14, 32.48], [6.42, 1.82, 32.36], [0.22, 5.29, 48.65], [5.37, 7.08, 48.82], [1.69, 7.08, 48.56], [3.34, 5.29, 48.34], [1.92, 7.08, 46.2], [7.09, 5.28, 45.9], [3.53, 5.28, 45.94], [5.08, 7.08, 45.63], [3.63, 5.28, 43.43], [1.62, 7.08, 43.19], [5.22, 7.09, 43.19], [6.8, 5.3, 42.95], [5.33, 7.07, 40.75], [3.32, 5.28, 40.51], [6.92, 5.29, 40.51], [1.3, 7.1, 40.27], [7.03, 5.28, 38.07], [5.02, 7.08, 37.83], [1.43, 7.09, 37.83], [3.01, 5.3, 37.59], [1.62, 7.12, 35.31], [6.8, 5.24, 35.08], [3.19, 5.27, 35.09], [4.77, 7.13, 34.89], [3.41, 5.33, 32.74], [1.34, 3.51, 31.77], [4.9, 3.53, 32.24], [6.59, 5.4, 32.05]], "relaxed_positions_A": [[6.37, 4.83, 7.73], [4.6, 5.8, 7.18], [6.26, 2.55, 7.65], [5.19, 0.57, 8.06], [3.02, 0.51, 8.68], [0.07, 6.89, 8.33], [2.95, 5.46, 8.85], [0.98, 1.9, 8.69], [3.4, 3.33, 9.29], [0.57, 4.15, 9.32], [5.49, 3.53, 10.06], [5.12, 5.69, 10.2], [5.67, 1.4, 10.36], [3.5, 1.03, 10.74], [0.06, 6.43, 10.56], [1.33, 1.52, 10.97], [2.22, 5.86, 11.05], [1.81, 3.69, 11.45], [6.8, 3.94, 12.1], [3.95, 3.26, 12.12], [6.37, 1.78, 12.51], [4.54, 5.43, 12.43], [6.83, 6.83, 12.82], [3.96, 0.36, 12.82], [1.8, 0.0, 13.36], [1.44, 2.16, 13.89], [2.16, 5.03, 13.89], [0.0, 4.5, 14.25], [3.6, 2.7, 14.25], [5.03, 5.03, 14.62], [5.76, 2.16, 14.62], [5.4, 0.0, 15.15], [3.24, 0.36, 15.69], [0.36, 6.83, 15.69], [2.7, 5.4, 16.05], [0.9, 1.8, 16.05], [3.24, 3.24, 16.41], [0.36, 3.96, 16.41], [5.4, 3.6, 16.95], [5.03, 5.76, 17.49], [5.76, 1.44, 17.49], [3.6, 0.9, 17.85], [0.0, 6.29, 17.85], [1.44, 1.44, 18.21], [2.16, 5.76, 18.21], [1.8, 3.6, 18.75], [6.83, 3.96, 19.29], [3.96, 3.24, 19.29], [6.29, 1.8, 19.65], [4.5, 5.4, 19.65], [6.83, 6.83, 20.01], [3.96, 0.36, 20.01], [1.8, 0.0, 20.55], [1.44, 2.16, 21.09], [2.16, 5.03, 21.09], [0.0, 4.5, 21.45], [3.6, 2.7, 21.45], [5.03, 5.03, 21.81], [5.76, 2.16, 21.81], [5.4, 0.0, 22.35], [3.24, 0.36, 22.89], [0.36, 6.83, 22.89], [2.7, 5.4, 23.25], [0.9, 1.8, 23.25], [3.24, 3.24, 23.61], [0.36, 3.96, 23.61], [5.4, 3.6, 24.15], [5.03, 5.76, 24.68], [5.76, 1.44, 24.68], [3.6, 0.91, 25.02], [7.19, 6.32, 25.07], [1.47, 1.4, 25.41], [2.14, 5.71, 25.41], [1.75, 3.56, 26.03], [6.76, 4.0, 26.47], [3.94, 3.19, 26.51], [6.11, 1.82, 26.87], [4.37, 5.38, 26.78], [6.85, 6.95, 27.29], [4.03, 0.34, 27.16], [1.87, 0.31, 27.68], [1.44, 2.49, 28.14], [2.0, 5.3, 28.3], [7.09, 4.39, 28.75], [3.6, 2.92, 28.86], [4.79, 4.92, 28.86], [5.84, 2.07, 29.04], [5.06, 7.12, 29.48], [3.15, 0.99, 30.0], [7.0, 6.14, 30.17], [1.13, 0.28, 28.99], [0.34, 1.71, 48.61], [5.49, 3.5, 48.78], [1.81, 3.5, 48.52], [3.46, 1.71, 48.31], [2.04, 3.5, 46.16], [7.21, 1.71, 45.86], [3.65, 1.71, 45.9], [5.2, 3.51, 45.6], [3.75, 1.7, 43.39], [1.74, 3.51, 43.15], [5.34, 3.51, 43.15], [6.92, 1.72, 42.91], [5.45, 3.5, 40.71], [3.44, 1.71, 40.48], [7.04, 1.71, 40.47], [1.42, 3.52, 40.24], [7.15, 1.7, 38.03], [5.14, 3.51, 37.8], [1.55, 3.51, 37.8], [3.13, 1.72, 37.56], [1.67, 3.49, 35.39], [6.81, 1.78, 35.1], [3.23, 1.72, 35.2], [4.76, 3.47, 34.7], [3.34, 1.6, 32.03], [1.34, 0.03, 32.67], [4.99, 7.15, 32.49], [6.44, 1.82, 32.48], [0.34, 5.31, 48.61], [5.49, 7.1, 48.78], [1.81, 7.1, 48.52], [3.46, 5.31, 48.31], [2.04, 7.1, 46.16], [7.21, 5.3, 45.86], [3.65, 5.3, 45.9], [5.2, 7.1, 45.6], [3.75, 5.3, 43.39], [1.74, 7.1, 43.15], [5.34, 7.11, 43.15], [6.92, 5.32, 42.91], [5.45, 7.09, 40.71], [3.44, 5.3, 40.48], [7.04, 5.31, 40.47], [1.42, 7.12, 40.24], [7.15, 5.3, 38.03], [5.14, 7.1, 37.8], [1.55, 7.11, 37.8], [3.13, 5.32, 37.56], [1.66, 7.13, 35.35], [6.85, 5.25, 35.03], [3.24, 5.29, 35.08], [4.8, 7.14, 34.89], [3.39, 5.35, 32.77], [1.35, 3.53, 31.81], [4.92, 3.54, 32.25], [6.57, 5.44, 32.1]], "largest_force_eV_per_A": 0.047}, "notes_on_the_results": {"warnings": ["The slab of Sc₄C₃ carries a field, by which its levels are put 0.14 eV lower at the interface than in its middle. The values are less sure for that.", "Alone, the slab of Sc₄C₃ has states deep in its gap, as a face that isn't fully reconstructed does. Its bare levels, the dipole and the work may therefore be far from a real surface's, and so may the line-up where the crystals hardly bond.", "The slab of KPrO₂ carries a field, by which its levels are put 0.71 eV lower at the interface than in its middle. The values are less sure for that.", "The joined cell has next to no gap in r²SCAN, so the offsets depend on how the states there are filled.", "The joined cell has rearranged, moving an atom of C in Sc₄C₃ by 2.1 Å, and another search could end elsewhere.", "Alone, the slab of Sc₄C₃ has rearranged, moving an atom of C by 2.2 Å, much as in the joined cell. Its bare levels are that slab's, and the work is measured against it."]}, "run_times": ["structure search with the learned potential PET-MAD and D3 (147 atoms): 316 s on 16 vCPUs (AMD EPYC).", "r²SCAN+rVV10 potentials and edges of a bulk crystal in our DFT code, 2 runs (4 to 14 atoms): 7 to 11 s each on 16 vCPUs (AMD EPYC, Intel Xeon).", "HSE06 band edges of a bulk crystal in our DFT code (14 atoms): 14 s on 16 vCPUs (AMD EPYC).", "HSE06 band edges of a bulk crystal in our DFT code (4 atoms): 38 s on 16 vCPUs (AMD EPYC).", "r²SCAN+rVV10 relaxation of a slab in our DFT code, 2 runs (147 atoms): 2,381 to 6,189 s each on 16 vCPUs (Intel Xeon).", "r²SCAN+rVV10 single point of a slab in our DFT code (147 atoms): 3,925 s on 16 vCPUs (Intel Xeon).", "r²SCAN+rVV10 relaxation of a slab in our DFT code, 2 runs (56 to 91 atoms): 110 to 121 s each on 16 vCPUs (Intel Xeon).", "r²SCAN+rVV10 single point of a slab in our DFT code, 2 runs (56 to 91 atoms): 70 to 245 s each on 16 vCPUs (Intel Xeon)."]}